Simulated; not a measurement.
{"formula": "Ti4Fe4Si7", "space_group": "I4/mmm", "property": "magnetic ground state among collinear orders", "method": {"name": "r²SCAN", "program": "dft", "known_error": "On metals of V to Ni other than oxides and halides in our tests, it told rightly whether a magnet has a net moment or is an antiferromagnet in 82 of 96, made strong magnets' net moments 14% too large on average, and gave moments to 13 of 22 that have no magnetic order. Its competing phases and elements may have used any of our builds. Put on one zero, their energies agreed within 0.13 meV per atom in nine of ten, but about one magnetic run in fifty ended in another state."}, "notes": ["The moments are spins alone, and a site's is that within a sphere whose radius is about 0.4 of its atom's shortest bond.", "Plain r²SCAN's moments in the antiferromagnetic metals that we tested were about right where the measured ones are large, but 1 to 2 μB too high where those are about 2 μB or less. Plain r²SCAN also gives moments, small or large, to many metals that have no magnetic order."], "caution": "Some of these results are doubtful; see the notes after them.", "values": {"magnetic_order": "antiferromagnetic", "kind_of_order_is_decided_in_this_method": true, "net_moment_μB_per_formula_unit": 0.0, "site_moments_μB": {"Fe": [1.56, -1.56]}, "list_of_orders": [{"order": "the ground state's order (spins opposed in none of the Fe–Fe pairs at 2.41 Å, all at 3.59 Å and all at 3.79 Å)", "energy_meV_per_magnetic_atom": -28}, {"order": "spins opposed in none of the Fe–Fe pairs at 2.41 Å, all at 3.59 Å and half at 3.79 Å", "energy_meV_per_magnetic_atom": -13.8}, {"order": "spins opposed in none of the Fe–Fe pairs at 2.41 Å, none at 3.59 Å and all at 3.79 Å", "energy_meV_per_magnetic_atom": -12.3}, {"order": "spins opposed in none of the Fe–Fe pairs at 2.41 Å, half at 3.59 Å and half at 3.79 Å", "energy_meV_per_magnetic_atom": -10.3}, {"order": "parallel spins", "energy_meV_per_magnetic_atom": 0}, {"order": "spins opposed in all of the Fe–Fe pairs at 2.41 Å, all at 3.59 Å and all at 3.79 Å (1.2 μB on Fe)", "energy_meV_per_magnetic_atom": 211}]}, "structure": {"cell": {"a": 12.672, "c": 4.828}, "sites": [["Ti", "8h", 0.3652, 0.3652, 0], ["Ti", "8i", 0.1916, 0, 0], ["Fe", "16k", 0.1499, 0.6499, 0.25], ["Si", "4e", 0, 0, 0.2499], ["Si", "8h", 0.2048, 0.2048, 0], ["Si", "8i", 0.4065, 0, 0], ["Si", "8j", 0.2095, 0.5, 0]], "relaxed_in": "r²SCAN", "starting_structure": "a guess, made by putting other elements into a known structure and scaling its cell"}, "ground_state": {"method": "r²SCAN", "program": "dft", "energy_above_hull_meV_per_atom": 0}, "notes_on_the_results": {"notes": ["By their coarse meshes of k-points, the list's energies can be several meV off.", "Spins are parallel out to 2.41 Å, and opposed in all of the Fe–Fe pairs at 3.59 Å and in all at 3.80 Å.", "This is the lowest state found from 36 collinear starts. The list's distances and energies, per Fe, are from rougher runs with fewer k-points, on the structure relaxed from parallel spins. With the two compared states relaxed and with the full k-points, this state lies 30 meV per Fe below parallel spins. The list leaves out further states, from −7.5 up."]}}